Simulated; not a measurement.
{"material": "amorphous Al₄₆Si₄₀Ta₁₄ oxynitride with 13% N", "family": "silicate, aluminate and oxynitride glasses", "design": {"Al": 46, "Mg": 0, "Sr": 0, "La": 0, "Y": 0, "Sc": 0, "Ta": 14, "Ti": 0, "nitrogen": 13}, "nominal_atomic_percent": {"Al": 16.86, "Si": 14.66, "Ta": 5.13, "O": 55.1, "N": 8.23}, "method": "One small cell of this glass, which a learned potential quenched from the melt. r²SCAN in the DFT code relaxed the atoms without spin, in a cell whose volume the potential had set, and HSE06 was run on the result. A gap lies between a cell's highest filled and lowest empty levels at Γ, so tail and defect states count. The formation energy is from the elements' crystals and O₂ and N₂ molecules, with no correction. The quench is many orders of magnitude faster than any real melt's, and the glass has no hydrogen or pores, so a deposited film may be denser or lighter. This composition may crystallise, unmix or lose nitrogen when it is really melted.", "check_against_measurements": "None of these values has been checked against measurements.", "atoms_in_the_cell": {"Al": 13, "N": 7, "O": 43, "Si": 12, "Ta": 4}, "shows_crystalline_order": false, "formation_energy_ev_per_atom": -2.671, "r2scan_gap_ev": 3.33, "hse06_gap_ev": 4.368, "relaxation": {"converged": true, "steps": 7, "energy_change_ev": -0.115, "largest_force_left_ev_per_angstrom": 0.044}, "structure_from_the_learned_potential": {"cubic_cell_side_angstrom": 10.171, "positions_angstrom": {"Al": [[7.62, 4.512, 7.224], [0.252, 8.436, 0.786], [7.033, 1.046, 4.808], [4.156, 6.104, 3.82], [5.063, 3.659, 9.157], [2.294, 4.419, 7.745], [7.741, 4.955, 2.271], [5.521, 0.566, 9.11], [2.109, 1.883, 5.069], [5.168, 8.241, 2.673], [7.939, 9.576, 7.319], [7.043, 6.787, 5.021], [4.585, 2.717, 3.998]], "N": [[1.142, 2.916, 1.528], [9.477, 8.341, 2.439], [1.053, 0.824, 6.13], [9.533, 1.833, 9.188], [5.395, 7.483, 4.436], [7.303, 10.17, 8.953], [4.194, 9.525, 9.568]], "O": [[8.113, 0.869, 6.271], [4.064, 9.424, 2.159], [5.37, 2.167, 10.168], [9.698, 9.564, 7.587], [8.93, 3.386, 6.808], [2.376, 0.742, 0.9], [7.16, 5.38, 5.861], [4.474, 4.841, 0.109], [1.19, 3.014, 7.926], [5.644, 1.942, 2.79], [1.188, 3.263, 4.495], [2.817, 6.792, 4.614], [5.025, 1.266, 7.603], [4.293, 6.739, 2.081], [6.734, 8.47, 1.974], [2.027, 8.328, 0.774], [4.376, 4.421, 3.742], [2.136, 9.059, 7.843], [3.439, 7.047, 9.051], [7.688, 6.417, 3.379], [8.2, 0.523, 3.523], [1.976, 4.763, 9.495], [9.16, 4.18, 2.795], [8.002, 6.319, 1.046], [3.691, 2.431, 5.63], [0.621, 0.584, 2.91], [2.894, 1.706, 3.413], [5.674, 10.09, 4.98], [0.858, 8.087, 5.805], [7.624, 1.553, 1.003], [6.234, 3.537, 7.799], [9.545, 4.628, 0.032], [6.016, 2.51, 5.333], [6.662, 3.941, 1.463], [7.962, 5.682, 8.515], [0.442, 5.891, 4.367], [9.451, 10.083, 0.797], [9.828, 7.307, 9.775], [3.912, 3.684, 7.76], [7.113, 8.316, 6.222], [4.558, 8.478, 6.993], [1.725, 5.672, 6.73], [1.844, 5.547, 1.872]], "Si": [[1.466, 6.603, 5.431], [1.792, 1.501, 2.204], [5.496, 8.672, 5.685], [6.297, 2.385, 1.404], [8.019, 7.569, 2.212], [3.593, 8.524, 8.329], [5.004, 2.616, 6.732], [3.226, 9.522, 0.805], [8.848, 6.051, 9.766], [9.346, 10.062, 2.604], [0.957, 9.388, 6.776], [8.4, 0.789, 9.965]], "Ta": [[0.769, 4.444, 3.127], [0.601, 3.288, 9.888], [3.157, 6.06, 0.524], [9.758, 1.789, 7.202]]}}, "structure_relaxed_by_dft": {"cubic_cell_side_angstrom": 10.171, "positions_angstrom": {"Al": [[7.631, 4.512, 7.207], [0.27, 8.428, 0.797], [7.039, 1.057, 4.836], [4.145, 6.095, 3.815], [5.068, 3.638, 9.151], [2.275, 4.401, 7.752], [7.725, 4.974, 2.24], [5.53, 0.553, 9.091], [2.116, 1.882, 5.039], [5.151, 8.251, 2.676], [7.966, 9.562, 7.326], [7.017, 6.769, 5.019], [4.613, 2.729, 3.997]], "N": [[1.092, 2.91, 1.534], [9.47, 8.333, 2.44], [1.067, 0.829, 6.124], [9.514, 1.833, 9.164], [5.379, 7.488, 4.439], [7.302, 10.141, 8.963], [4.201, 9.526, 9.575]], "O": [[8.121, 0.883, 6.299], [4.063, 9.458, 2.173], [5.383, 2.144, 10.165], [9.72, 9.564, 7.592], [8.963, 3.415, 6.761], [2.393, 0.773, 0.871], [7.115, 5.346, 5.837], [4.455, 4.797, 0.128], [1.172, 3.007, 7.942], [5.664, 1.936, 2.786], [1.176, 3.277, 4.483], [2.782, 6.762, 4.579], [5.03, 1.253, 7.586], [4.277, 6.745, 2.058], [6.725, 8.499, 1.996], [2.038, 8.36, 0.784], [4.418, 4.424, 3.739], [2.147, 9.033, 7.831], [3.452, 7.04, 9.086], [7.652, 6.421, 3.364], [8.215, 0.506, 3.559], [1.969, 4.752, 9.505], [9.121, 4.194, 2.822], [7.986, 6.347, 1.02], [3.694, 2.455, 5.613], [0.635, 0.564, 2.901], [2.893, 1.713, 3.387], [5.69, 10.095, 5.017], [0.851, 8.09, 5.801], [7.643, 1.55, 1.012], [6.25, 3.532, 7.806], [9.515, 4.641, 0.05], [6.024, 2.526, 5.334], [6.66, 3.95, 1.422], [7.998, 5.722, 8.473], [0.391, 5.886, 4.415], [9.468, 10.079, 0.797], [9.862, 7.304, 9.773], [3.909, 3.664, 7.765], [7.123, 8.293, 6.223], [4.578, 8.473, 7.019], [1.738, 5.665, 6.729], [1.849, 5.516, 1.901]], "Si": [[1.459, 6.605, 5.44], [1.79, 1.502, 2.183], [5.508, 8.668, 5.702], [6.31, 2.381, 1.394], [7.998, 7.584, 2.208], [3.596, 8.521, 8.346], [4.997, 2.607, 6.727], [3.232, 9.544, 0.809], [8.854, 6.068, 9.752], [9.349, 10.057, 2.614], [0.97, 9.395, 6.769], [8.408, 0.772, 9.965]], "Ta": [[0.724, 4.488, 3.166], [0.579, 3.3, 9.906], [3.155, 6.027, 0.535], [9.77, 1.816, 7.183]]}}, "run_times": ["a learned potential's quench at 7 K/ps in LAMMPS, 4 melts to a run, 4 runs (398 to 401 atoms): 3,099 to 4,263 s each on 4 vCPUs (AMD EPYC).", "a learned potential's quench of 6 small cells in LAMMPS (79 atoms): 215 s on 4 vCPUs (AMD EPYC).", "r²SCAN relaxation, 6 runs (79 to 82 atoms): 49 to 113 s each on 16 vCPUs (Intel Xeon).", "r²SCAN single point, 6 runs (79 to 82 atoms): 7 to 15 s each on 16 vCPUs (AMD EPYC, Intel Xeon).", "HSE06 single point, 6 runs (79 to 82 atoms): 20 to 31 s each on 16 vCPUs (Intel Xeon)."]}